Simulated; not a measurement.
{"material": "P-3m1 ZrS₂(0001) on P-62m CaAgP(10-10)", "family": "junctions of semiconductors and insulators", "design": {"substrate": "CaAgP", "film": "ZrS2", "fit": 1}, "method": "One abrupt interface between two stoichiometric slabs in vacuum, at 0 K, with the film strained to the substrate. Indices are on the axes of each space group's standard setting. Each crystal was relaxed beforehand in r²SCAN+rVV10 in VASP. The learned potential PET-MAD ranked its faces and endings, and with D3 chose the arrangement, and but for magnetic metals and some other magnets set the film's thinning and inner displacements and each slab's far face, which DFT holds as they are. r²SCAN+rVV10 in our DFT code (PAW, 480 eV, dipole correction) relaxed up to 6 Å on each side of the interface, and the same atoms of each slab alone, for up to three pairs of endings. The values are those of the pair with the highest work of separation less the cost of its two cuts, which is the potential's less what the bare slabs gain in DFT. Band edges are those of the unstrained bulk crystals in HSE06, plus any spin–orbit shift from r²SCAN in VASP, lined up by the atoms' potentials in each slab's middle, and followed to the interface along any field there.", "check_against_measurements": {"summary": "The valence offsets were compared with published measurements on 103 pairs, whatever face was measured, and the conduction offsets on 40, many of them derived from measured gaps. They were 0.91 and 0.93 eV off (root mean square). Half of the valence offsets were within 0.38 eV, but 19 missed by over 1 eV, and the worst by 3.9 eV. Sorted afterwards, those with a face that is said to be made neutral by a partly filled plane, or with a warning of a field, did no better than predicting no change, and those with a gap of over 6 eV were about 1.2 eV off. The work and the dipole are unchecked. About a fifth of the library was added after this comparison: most of its magnets, ordered alloys and semimetals, every crystal of over 24 atoms, and those with Pr, Nd or a noble gas.", "properties": {"valence offset": {"bar": "missed, with a mean error in a change of 0.92 eV, against a bar of 0.35 and 1.76 for predicting no change", "least_change_taken_as_resolved": "0.95 eV"}, "conduction offset": {"bar": "missed, with a mean error in a change of 0.70 eV, against a bar of 0.35 and 1.42 for predicting no change", "least_change_taken_as_resolved": "0.95 eV"}}}, "warnings": ["Nothing tests how far the two crystals would react in time, or whether this interface could be grown. Other faces, endings or oxygen contents can give very different values."], "caution": "Some of these results are doubtful; see the notes after them.", "substrate": {"formula": "CaAgP", "space_group": "P-62m", "lattice_lengths_A": [7.004, 7.004, 4.173], "face": "(10-10)", "cells_in_the_ending": 1, "outer_planes_before_relaxing": "CaAgP, Ag at 1.5 Å, P at 2.0 Å, Ca at 2.5 Å", "on_the_relaxed_bare_face": "each element's outermost atom lies at a depth of 0.0 Å for Ca, 0.0 Å for P and 0.2 Å for Ag", "hse06_gap_eV": 0.14, "r2scan_rvv10_gap_without_spin_orbit_coupling_eV": 0.08, "spin_orbit_coupling_included": true, "bare_ionisation_energy_eV": 3.3, "bare_electron_affinity_eV": 3.16}, "film": {"formula": "ZrS2", "space_group": "P-3m1", "lattice_lengths_A": [3.678, 3.678, 5.856], "face": "(0001)", "cells_in_the_ending": 1, "outer_planes_before_relaxing": "S, Zr at 1.4 Å, S at 2.9 Å", "on_the_relaxed_bare_face": "each element's outermost atom lies at a depth of 0.0 Å for S and 1.5 Å for Zr", "note": "The lattice lengths are the unstrained crystal's, and the bare levels the strained film's.", "hse06_gap_eV": 1.67, "r2scan_rvv10_gap_without_spin_orbit_coupling_eV": 1.17, "spin_orbit_coupling_included": true, "bare_ionisation_energy_eV": 6.71, "bare_electron_affinity_eV": 5.04}, "fit": "8 cells of ZrS₂(0001) on 3 of CaAgP(10-10), with [11-20] along [1-210], in 87.7 Å² and 204 atoms; the film is strained by −1.7% and −4.8% in the plane and +2.8% along its normal", "values": {"valence_offset_eV": -1.36, "conduction_offset_eV": 0.17, "work_of_separation_J_per_m2": 0.9, "shortest_distance_across_A": 2.69, "interface_dipole_eV": 2.05, "alignment": "straddling (type I), with the lower conduction edge in CaAgP and the higher valence edge in CaAgP"}, "standard_errors": {"work_of_separation_J_per_m2": 0.03, "valence_offset_eV": 0.23, "conduction_offset_eV": 0.23, "interface_dipole_eV": 0.35, "shortest_distance_across_A": 0.1}, "definitions": {"valence_offset_eV": "The film's valence edge less the substrate's.", "conduction_offset_eV": "The film's conduction edge less the substrate's.", "work_of_separation_J_per_m2": "The energy to part the interface into two relaxed slabs, with the film still strained.", "shortest_distance_across_A": "The shortest distance between an atom of the substrate and one of the film.", "interface_dipole_eV": "How far joining raises the film's levels against the substrate's, from where a common vacuum level puts them.", "standard_errors": "Rough allowances for tied endings, a field in a slab, charge in r²SCAN's bands or a semimetal's gap on the k-mesh. They aren't statistical, and leave out the method's own error."}, "search": ["the learned potential PET-MAD, with D3's dispersion, relaxed 30 placings of 3 pairs of endings, and has a work of separation of 1.11 J/m² for this one", "CaAgP ends, before relaxing and in one cell of its face, in CaAgP, Ag at 1.5 Å, P at 2.0 Å, Ca at 2.5 Å", "ZrS₂ ends, before relaxing and in one cell of its face, in S, Zr at 1.4 Å, S at 2.9 Å"], "other_endings": ["in the same DFT with CaAgP ending in Ag, P at 0.5 Å, Ca at 1.0 Å, Ca at 2.0 Å, which ranks 0.06 J/m² behind: valence offset −1.57 eV, conduction offset −0.04 eV, dipole +1.47 eV and work of separation 0.84 J/m², with a bare ionisation energy of 3.67 eV for CaAgP and S–Ag nearest across (its joined cell's furthest atom, of Ca, moved 0.70 Å; less sure, for a field in a slab and charge in r²SCAN's own bands)", "in the same DFT with CaAgP ending in Ca, P at 0.5 Å, Ag at 1.0 Å, CaAgP at 2.5 Å, which ranks 0.06 J/m² behind: valence offset −1.47 eV, conduction offset +0.06 eV, dipole +2.70 eV and work of separation 0.82 J/m², with a bare ionisation energy of 2.54 eV for CaAgP and S–Ca nearest across (its joined cell's furthest atom, of Ca, moved 0.60 Å; less sure, for charge in r²SCAN's own bands)", "another pair of endings ties with the first, in this ranking or in the potential's alone, so its values could have come first"], "bonding": "shortest distance across 2.69 Å (S–Ca, the film's atom first); contacts within 1.17 times their covalent radii and 0.7 Å of both atoms' shortest: S–Ca 8.0 per nm² at 2.69–3.09 Å, S–Ag 3.4 per nm² at 2.81–2.88 Å", "structure": {"cell_A": [[0.0, 7.004, 0.0], [-12.518, 0.0, 0.0], [0.0, 0.0, 60.48]], "symbols": "Ag P Ca Ca P Ag Ca Ag P Ag P Ca Ca P Ag Ca Ag P Ag P Ca Ca P Ag Ca Ag P Ag P Ca Ca P Ag Ca Ag P Ag P Ca Ca P Ag Ca Ag P Ag P Ca Ca P Ag Ca Ag P Ag P Ca Ca P Ag Ca Ag P Ag P Ca Ca P Ag Ca Ag P Ag P Ca Ca P Ag Ca Ag P Ag P Ca Ca P Ag Ca Ag P Ag P Ca Ca P Ag Ca Ag P Ag P Ca Ca P Ag Ca Ag P S Zr S S Zr S S Zr S S Zr S S Zr S S Zr S S Zr S S Zr S S Zr S S Zr S S Zr S S Zr S S Zr S S Zr S S Zr S S Zr S S Zr S S Zr S S Zr S S Zr S S Zr S S Zr S S Zr S S Zr S S Zr S S Zr S S Zr S S Zr S S Zr S S Zr S S Zr S S Zr S", "substrate_atoms": 108, "positions_from_the_learned_potential_A": [[-6.26, 1.21, 7.36], [-6.26, 3.64, 7.63], [-8.34, 5.49, 7.89], [-8.35, 2.21, 9.17], [-6.26, 6.98, 9.57], [-6.26, 4.42, 10.12], [-8.35, 6.4, 11.59], [-6.26, 1.75, 11.62], [-8.34, 3.53, 11.68], [-6.26, 4.38, 13.13], [-6.26, 0.0, 13.63], [-8.35, 2.06, 14.11], [-8.35, 5.56, 15.17], [-6.26, 3.5, 15.65], [-6.26, 0.88, 16.15], [-8.35, 2.89, 17.67], [-6.26, 5.25, 17.67], [-8.35, 7.0, 17.67], [-6.26, 0.88, 19.19], [-6.26, 3.5, 19.69], [-8.35, 5.56, 20.17], [-8.35, 2.06, 21.23], [-6.26, 7.0, 21.71], [-6.26, 4.38, 22.21], [-8.35, 6.39, 23.74], [-6.26, 1.74, 23.74], [-8.35, 3.5, 23.74], [-6.26, 4.34, 25.25], [-6.26, 7.0, 25.67], [-8.35, 2.01, 26.33], [-8.33, 5.53, 27.19], [-6.26, 3.56, 27.91], [-6.27, 1.01, 28.25], [-8.34, 2.89, 30.05], [-6.25, 5.56, 29.59], [-8.35, 0.15, 29.4], [-2.09, 1.21, 7.36], [-2.09, 3.64, 7.63], [-4.17, 5.49, 7.89], [-4.17, 2.21, 9.17], [-2.09, 6.98, 9.57], [-2.09, 4.42, 10.12], [-4.17, 6.4, 11.59], [-2.09, 1.75, 11.62], [-4.17, 3.53, 11.68], [-2.09, 4.38, 13.13], [-2.09, 0.0, 13.63], [-4.17, 2.06, 14.11], [-4.17, 5.56, 15.17], [-2.09, 3.5, 15.65], [-2.09, 0.88, 16.15], [-4.17, 2.89, 17.67], [-2.09, 5.25, 17.67], [-4.17, 7.0, 17.67], [-2.09, 0.88, 19.19], [-2.09, 3.5, 19.69], [-4.17, 5.56, 20.17], [-4.17, 2.06, 21.23], [-2.09, 7.0, 21.71], [-2.09, 4.38, 22.21], [-4.17, 6.39, 23.74], [-2.09, 1.74, 23.74], [-4.17, 3.5, 23.74], [-2.09, 4.35, 25.25], [-2.08, 6.99, 25.68], [-4.17, 2.01, 26.34], [-4.19, 5.53, 27.18], [-2.1, 3.52, 27.85], [-2.03, 0.91, 28.23], [-4.19, 2.89, 30.09], [-2.18, 5.47, 29.62], [-4.18, 0.16, 29.38], [-10.43, 1.21, 7.36], [-10.43, 3.64, 7.63], [-12.52, 5.49, 7.89], [-0.0, 2.21, 9.17], [-10.43, 6.98, 9.57], [-10.44, 4.42, 10.12], [-0.0, 6.4, 11.59], [-10.43, 1.75, 11.62], [-12.52, 3.53, 11.68], [-10.43, 4.38, 13.13], [-10.43, 0.0, 13.63], [0.0, 2.06, 14.11], [0.0, 5.56, 15.17], [-10.43, 3.5, 15.65], [-10.43, 0.88, 16.15], [0.0, 2.89, 17.67], [-10.43, 5.25, 17.67], [0.0, 7.0, 17.67], [-10.43, 0.88, 19.19], [-10.43, 3.5, 19.69], [0.0, 5.56, 20.17], [0.0, 2.06, 21.23], [-10.43, 7.0, 21.71], [-10.43, 4.38, 22.21], [0.0, 6.39, 23.74], [-10.43, 1.74, 23.74], [0.0, 3.5, 23.74], [-10.43, 4.35, 25.25], [-10.44, 6.99, 25.68], [-0.0, 2.03, 26.25], [-0.0, 5.55, 27.23], [-10.43, 3.52, 27.85], [-10.48, 0.92, 28.24], [-0.01, 2.87, 29.71], [-10.35, 5.47, 29.61], [-0.0, 0.03, 29.57], [-7.16, 4.77, 53.12], [-8.22, 3.01, 51.62], [-6.15, 3.02, 50.13], [-7.21, 4.77, 47.18], [-8.27, 3.02, 45.68], [-6.2, 3.02, 44.19], [-7.21, 4.77, 41.16], [-8.27, 3.02, 39.66], [-6.2, 3.02, 38.17], [-7.23, 4.77, 35.22], [-8.36, 3.01, 33.81], [-6.27, 3.0, 32.12], [-4.03, 3.02, 53.12], [-5.09, 1.26, 51.62], [-3.02, 1.26, 50.13], [-4.08, 3.02, 47.18], [-5.14, 1.26, 45.68], [-3.07, 1.26, 44.19], [-4.08, 3.02, 41.16], [-5.14, 1.26, 39.66], [-3.07, 1.26, 38.17], [-4.19, 3.02, 35.23], [-5.17, 1.23, 33.73], [-3.06, 1.27, 32.26], [-7.16, 1.27, 53.12], [-8.22, 6.51, 51.62], [-6.15, 6.52, 50.13], [-7.21, 1.27, 47.18], [-8.27, 6.52, 45.68], [-6.2, 6.52, 44.19], [-7.21, 1.27, 41.16], [-8.27, 6.52, 39.66], [-6.2, 6.52, 38.17], [-7.23, 1.27, 35.22], [-8.3, 6.52, 33.75], [-6.25, 6.5, 32.2], [-4.03, 6.52, 53.12], [-5.09, 4.76, 51.62], [-3.02, 4.77, 50.13], [-4.08, 6.52, 47.18], [-5.14, 4.77, 45.68], [-3.07, 4.77, 44.19], [-4.08, 6.52, 41.16], [-5.14, 4.77, 39.66], [-3.07, 4.77, 38.17], [-4.15, 6.5, 35.22], [-5.19, 4.78, 33.72], [-3.06, 4.75, 32.18], [-0.9, 4.77, 53.12], [-1.96, 3.01, 51.62], [-12.41, 3.02, 50.13], [-0.95, 4.77, 47.18], [-2.01, 3.02, 45.68], [-12.45, 3.02, 44.19], [-0.95, 4.77, 41.16], [-2.01, 3.02, 39.66], [-12.45, 3.02, 38.17], [-1.02, 4.77, 35.33], [-2.09, 3.02, 33.87], [-12.49, 3.03, 32.39], [-10.29, 3.02, 53.12], [-11.35, 1.26, 51.62], [-9.28, 1.26, 50.13], [-10.34, 3.02, 47.18], [-11.4, 1.26, 45.68], [-9.33, 1.26, 44.19], [-10.34, 3.02, 41.16], [-11.4, 1.26, 39.66], [-9.33, 1.26, 38.17], [-10.34, 3.04, 35.34], [-11.44, 1.24, 33.92], [-9.43, 1.28, 32.28], [-0.9, 1.27, 53.12], [-1.96, 6.51, 51.62], [-12.41, 6.52, 50.13], [-0.95, 1.27, 47.18], [-2.01, 6.52, 45.68], [-12.45, 6.52, 44.19], [-0.95, 1.27, 41.16], [-2.01, 6.52, 39.66], [-12.45, 6.52, 38.17], [-1.02, 1.27, 35.33], [-2.02, 6.53, 33.81], [-12.47, 6.53, 32.38], [-10.29, 6.52, 53.12], [-11.35, 4.76, 51.62], [-9.28, 4.77, 50.13], [-10.34, 6.52, 47.18], [-11.4, 4.77, 45.68], [-9.33, 4.77, 44.19], [-10.34, 6.52, 41.16], [-11.4, 4.77, 39.66], [-9.33, 4.77, 38.17], [-10.3, 6.52, 35.32], [-11.46, 4.81, 33.9], [-9.42, 4.76, 32.2]], "relaxed_positions_A": [[-6.26, 1.21, 7.36], [-6.26, 3.64, 7.63], [-8.34, 5.49, 7.89], [-8.35, 2.21, 9.17], [-6.26, 6.98, 9.57], [-6.26, 4.42, 10.12], [-8.35, 6.4, 11.59], [-6.26, 1.75, 11.62], [-8.34, 3.53, 11.68], [-6.26, 4.38, 13.13], [-6.26, 0.0, 13.63], [-8.35, 2.06, 14.11], [-8.35, 5.56, 15.17], [-6.26, 3.5, 15.65], [-6.26, 0.88, 16.15], [-8.35, 2.89, 17.67], [-6.26, 5.25, 17.67], [-8.35, 7.0, 17.67], [-6.26, 0.88, 19.19], [-6.26, 3.5, 19.69], [-8.35, 5.56, 20.17], [-8.35, 2.06, 21.23], [-6.26, 7.0, 21.71], [-6.26, 4.38, 22.21], [-8.35, 6.39, 23.74], [-6.26, 1.74, 23.74], [-8.35, 3.5, 23.74], [-6.26, 4.35, 25.25], [-6.26, 7.01, 25.69], [-8.35, 2.03, 26.31], [-8.33, 5.53, 27.21], [-6.25, 3.54, 27.92], [-6.26, 1.0, 28.22], [-8.33, 2.88, 30.07], [-6.25, 5.54, 29.6], [-8.32, 0.16, 29.43], [-2.09, 1.21, 7.36], [-2.09, 3.64, 7.63], [-4.17, 5.49, 7.89], [-4.17, 2.21, 9.17], [-2.09, 6.98, 9.57], [-2.09, 4.42, 10.12], [-4.17, 6.4, 11.59], [-2.09, 1.75, 11.62], [-4.17, 3.53, 11.68], [-2.09, 4.38, 13.13], [-2.09, 0.0, 13.63], [-4.17, 2.06, 14.11], [-4.17, 5.56, 15.17], [-2.09, 3.5, 15.65], [-2.09, 0.88, 16.15], [-4.17, 2.89, 17.67], [-2.09, 5.25, 17.67], [-4.17, 7.0, 17.67], [-2.09, 0.88, 19.19], [-2.09, 3.5, 19.69], [-4.17, 5.56, 20.17], [-4.17, 2.06, 21.23], [-2.09, 7.0, 21.71], [-2.09, 4.38, 22.21], [-4.17, 6.39, 23.74], [-2.09, 1.74, 23.74], [-4.17, 3.5, 23.74], [-2.09, 4.36, 25.25], [-2.08, 7.0, 25.69], [-4.17, 2.03, 26.31], [-4.18, 5.52, 27.21], [-2.1, 3.51, 27.88], [-2.08, 0.93, 28.22], [-4.18, 2.87, 30.12], [-2.15, 5.49, 29.64], [-4.19, 0.16, 29.43], [-10.43, 1.21, 7.36], [-10.43, 3.64, 7.63], [-12.52, 5.49, 7.89], [-0.0, 2.21, 9.17], [-10.43, 6.98, 9.57], [-10.44, 4.42, 10.12], [-0.0, 6.4, 11.59], [-10.43, 1.75, 11.62], [-12.52, 3.53, 11.68], [-10.43, 4.38, 13.13], [-10.43, 0.0, 13.63], [0.0, 2.06, 14.11], [0.0, 5.56, 15.17], [-10.43, 3.5, 15.65], [-10.43, 0.88, 16.15], [0.0, 2.89, 17.67], [-10.43, 5.25, 17.67], [0.0, 7.0, 17.67], [-10.43, 0.88, 19.19], [-10.43, 3.5, 19.69], [0.0, 5.56, 20.17], [0.0, 2.06, 21.23], [-10.43, 7.0, 21.71], [-10.43, 4.38, 22.21], [0.0, 6.39, 23.74], [-10.43, 1.74, 23.74], [0.0, 3.5, 23.74], [-10.43, 4.36, 25.25], [-10.44, 7.0, 25.7], [-0.0, 2.03, 26.25], [-0.0, 5.53, 27.23], [-10.42, 3.51, 27.89], [-10.45, 0.92, 28.22], [-0.0, 2.87, 29.75], [-10.37, 5.49, 29.64], [-0.01, 0.08, 29.53], [-7.18, 4.77, 53.24], [-8.24, 3.01, 51.74], [-6.17, 3.02, 50.24], [-7.23, 4.77, 47.3], [-8.28, 3.02, 45.8], [-6.21, 3.02, 44.3], [-7.23, 4.77, 41.28], [-8.28, 3.02, 39.78], [-6.21, 3.02, 38.28], [-7.24, 4.77, 35.27], [-8.36, 3.01, 33.86], [-6.27, 3.0, 32.17], [-4.05, 3.02, 53.24], [-5.11, 1.26, 51.74], [-3.04, 1.27, 50.24], [-4.1, 3.02, 47.3], [-5.15, 1.27, 45.8], [-3.08, 1.27, 44.3], [-4.1, 3.02, 41.28], [-5.15, 1.27, 39.78], [-3.08, 1.27, 38.28], [-4.21, 3.02, 35.28], [-5.17, 1.23, 33.77], [-3.05, 1.27, 32.31], [-7.18, 1.27, 53.24], [-8.24, 6.52, 51.74], [-6.17, 6.52, 50.24], [-7.23, 1.27, 47.3], [-8.28, 6.52, 45.8], [-6.21, 6.52, 44.3], [-7.23, 1.27, 41.28], [-8.28, 6.52, 39.78], [-6.21, 6.52, 38.28], [-7.24, 1.27, 35.27], [-8.29, 6.52, 33.8], [-6.24, 6.51, 32.24], [-4.05, 6.53, 53.24], [-5.11, 4.77, 51.74], [-3.04, 4.77, 50.24], [-4.1, 6.53, 47.3], [-5.15, 4.77, 45.8], [-3.08, 4.77, 44.3], [-4.1, 6.53, 41.28], [-5.15, 4.77, 39.78], [-3.08, 4.77, 38.28], [-4.16, 6.5, 35.27], [-5.18, 4.79, 33.75], [-3.04, 4.76, 32.23], [-0.92, 4.77, 53.24], [-1.98, 3.01, 51.74], [-12.43, 3.02, 50.24], [-0.97, 4.77, 47.3], [-2.02, 3.02, 45.8], [-12.47, 3.02, 44.3], [-0.97, 4.77, 41.28], [-2.02, 3.02, 39.78], [-12.47, 3.02, 38.28], [-1.04, 4.77, 35.4], [-2.08, 3.02, 33.93], [-12.49, 3.03, 32.44], [-10.31, 3.02, 53.24], [-11.37, 1.26, 51.74], [-9.3, 1.27, 50.24], [-10.36, 3.02, 47.3], [-11.41, 1.27, 45.8], [-9.34, 1.27, 44.3], [-10.36, 3.02, 41.28], [-11.41, 1.27, 39.78], [-9.34, 1.27, 38.28], [-10.36, 3.04, 35.41], [-11.44, 1.25, 33.98], [-9.44, 1.29, 32.34], [-0.92, 1.27, 53.24], [-1.98, 6.52, 51.74], [-12.43, 6.52, 50.24], [-0.97, 1.27, 47.3], [-2.02, 6.52, 45.8], [-12.47, 6.52, 44.3], [-0.97, 1.27, 41.28], [-2.02, 6.52, 39.78], [-12.47, 6.52, 38.28], [-1.04, 1.28, 35.41], [-2.01, 6.53, 33.86], [-12.46, 6.55, 32.43], [-10.31, 6.53, 53.24], [-11.37, 4.77, 51.74], [-9.3, 4.77, 50.24], [-10.36, 6.53, 47.3], [-11.41, 4.77, 45.8], [-9.34, 4.77, 44.3], [-10.36, 6.53, 41.28], [-11.41, 4.77, 39.78], [-9.34, 4.77, 38.28], [-10.3, 6.52, 35.39], [-11.45, 4.81, 33.95], [-9.43, 4.76, 32.26]], "largest_force_eV_per_A": 0.016}, "notes_on_the_results": {"warnings": ["In the slab of ZrS₂, the elements' potentials have shifted from the bulk's by amounts that differ by 0.35 eV, and their mean places its edges.", "In r²SCAN's narrower gaps the two crystals' bands overlap, so charge that passes between them may make the offsets too small."]}, "run_times": ["structure search with the learned potential PET-MAD and D3 (204 atoms): 295 s on 16 vCPUs (AMD EPYC).", "r²SCAN+rVV10 potentials and edges of a bulk crystal in our DFT code, 2 runs (3 to 9 atoms): 7 to 11 s each on 16 vCPUs (AMD EPYC, Intel Xeon).", "HSE06 band edges of a bulk crystal in our DFT code, 2 runs (3 to 9 atoms): 8 to 9 s each on 16 vCPUs (AMD EPYC).", "r²SCAN+rVV10 relaxation of a slab in our DFT code, 7 runs (96 to 204 atoms): 78 to 928 s each on 16 vCPUs (Intel Xeon).", "r²SCAN+rVV10 single point of a slab in our DFT code, 7 runs (96 to 204 atoms): 54 to 1,086 s each on 16 vCPUs (Intel Xeon)."]}